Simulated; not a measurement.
{"formula": "Fr3PoF8", "space_group": "I-42m", "property": "Bader charges", "method": {"name": "r²SCAN, with Bader's analysis of the density", "program": "our DFT code", "known_error": "In our tests on over 100 crystals, our DFT code's and VASP's mean charges of an element differed by 0.01 e in the median, and by about 0.3 e at most, in perchlorates, where our DFT code's match a calculation with all the electrons."}, "notes": ["A Bader charge is not an oxidation state: in a salt it's usually smaller, and in an alloy it also counts how the atoms share the space.", "Our own script averages the atoms' charges, and gives any maximum of the density on a bond between two like atoms of a non-metal or metalloid to those atoms.", "Electrons between the atoms, as in an electride, count as an atom's unless the density has a maximum there.", "The values leave out spin–orbit coupling.", "The remaining notes are on the crystal's structure and ground state.", "Nearly all the compounds of Fr and Po from which the hull is built are copies of like elements' compounds, so a missing competing phase is likelier than usual.", "Without a U, r²SCAN can turn an insulating oxide or halide with moments into a metal.", "r²SCAN can give a metal moments that are too large, or that the real one lacks, and can choose the wrong order."], "caution": "The crystal's structure or ground state is in some doubt; see the notes after the results.", "values": {"mean_charges_e": {"Fr": 0.95, "Po": 3.04, "F": -0.73}, "mean_basin_volumes_Å3": {"Fr": 41.2, "Po": 11.9, "F": 15.5}}, "structure": {"cell": {"a": 7.417, "c": 9.447}, "sites": [["Fr", "2a", 0, 0, 0], ["Fr", "4d", 0, 0.5, 0.25], ["Po", "2b", 0, 0, 0.5], ["F", "8i", 0.1207, 0.1207, 0.3133], ["F", "8i", 0.1968, 0.1968, 0.5646]], "relaxed_in": "r²SCAN", "starting_structure": "a guess, made by putting other elements into another crystal's structure, with its cell estimated from like compounds, by learned potentials and a fit to DFT's volumes"}, "ground_state": {"method": "r²SCAN", "program": "our DFT code", "energy_above_hull_meV_per_atom": 0, "magnetic_order": "ferromagnetic", "kind_of_order_is_decided_in_this_method": false}, "notes_on_the_results": {"notes": ["The remaining notes are on the crystal's structure and ground state.", "The magnetic order is undecided, since a rougher run with opposed spins, which are slight within the atomic spheres, ended near or below parallel spins and wasn't followed up."]}, "run_times": {"this_property": ["Our DFT code, r²SCAN single point with Bader charges (12 atoms, 7×7×7 k-mesh, spin-polarised): 47 s on 16 vCPUs (Intel Xeon)."]}}